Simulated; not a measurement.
{"series": "Diffusion of S in place of Si, with one Si vacancy, along interfaces of CoSi2 (fluorite)", "what_changes": "the liner or cap", "about": "These values are gathered from the members' own records, and the series may have further members that aren't given here. A pair of members is compared in the methods that have both. The methods disagree on it if two put it in opposite orders, each by more than any stated margin, and it's otherwise too close to tell if one is within that margin. Signs are counted likewise. A percentage is null where the mean size is within the margin. Agreement between methods doesn't show that they're right.", "quantities": [{"quantity": "migration barrier in the easiest direction, in eV", "methods_and_checks": [{"for": ["coincidence interface of Si-terminated CoSi2(111) with N-terminated WC-type TaN(0001)", "coincidence interface of Si-terminated CoSi2(111) with N-terminated wurtzite AlN(000-1)", "coincidence interface of Si-terminated CoSi2(111) with Ru(0001)", "coincidence interface of Si-terminated CoSi2(111) with Si-terminated 3C-SiC(111)", "coincidence interface of Si-terminated CoSi2(111) with Ta-terminated WC-type TaN(0001)", "coincidence interface of Si-terminated CoSi2(111) with Ti(0001)", "coincidence interface of Si-terminated CoSi2(111) with bcc Ta(110)", "coincidence interface of Si-terminated CoSi2(111) with β-Si3N4(0001)"], "about": "r²SCAN forms and saddles in the DFT code, from a learned potential's search, with the other methods as single points on those structures, scaled to their own lattices. They're at 0 K, with one defect in a small periodic cell. Each migration barrier counts from the lowest state in its own cell, so an interface that binds the mover can have a higher one than the crystal and still carry more. A migration barrier leaves out the cost of forming the defect. Antisites weren't sought beside a guest, while one of the host's own defects stands for any small group that was found with that atom less or more. Guests weren't tried inside the liner or cap. This sort missed its lab check, of activation energies along wires' interfaces. Differences between liners or caps were off by 0.39 eV, or 128% of their measured size. Real liners and caps are often amorphous, and ours are crystals. "}, {"for": ["coincidence interface of Si-terminated CoSi2(111) with two sheets of graphene"], "about": "r²SCAN+rVV10 forms and saddles in the DFT code, from a learned potential's search, with the other methods as single points on those structures, scaled to their own lattices. They're at 0 K, with one defect in a small periodic cell. Each migration barrier counts from the lowest state in its own cell, so an interface that binds the mover can have a higher one than the crystal and still carry more. A migration barrier leaves out the cost of forming the defect. Antisites weren't sought beside a guest, while one of the host's own defects stands for any small group that was found with that atom less or more. Guests weren't tried inside the liner or cap. This sort missed its lab check, of activation energies along wires' interfaces. Differences between liners or caps were off by 0.39 eV, or 128% of their measured size. Real liners and caps are often amorphous, and ours are crystals. "}], "members": [{"member": "coincidence interface of Si-terminated CoSi2(111) with N-terminated WC-type TaN(0001)", "note": "At the interface a lone Si vacancy's lowest form has antisites in r²SCAN. Those weren't sought systematically beside the guest, so the pair may be only metastable, and its values don't compare with that vacancy's.", "r²SCAN": 2.64, "PBEsol": 2.48, "RPBE": 2.27}, {"member": "coincidence interface of Si-terminated CoSi2(111) with N-terminated wurtzite AlN(000-1)", "note": "At the interface a lone Si vacancy's lowest route passes through antisites in r²SCAN. Those weren't sought systematically beside the guest, so the guest's barrier may be too high, and its values don't compare with that vacancy's.", "r²SCAN": 3.07, "PBEsol": 2.93, "RPBE": 2.59}, {"member": "coincidence interface of Si-terminated CoSi2(111) with Ru(0001)", "r²SCAN": 2.22, "PBEsol": 2.04, "RPBE": 1.79}, {"member": "coincidence interface of Si-terminated CoSi2(111) with Si-terminated 3C-SiC(111)", "r²SCAN": 2.7, "PBEsol": 2.64, "RPBE": 2.37}, {"member": "coincidence interface of Si-terminated CoSi2(111) with Ta-terminated WC-type TaN(0001)", "r²SCAN": 3.19, "PBEsol": 2.94, "RPBE": 2.53}, {"member": "coincidence interface of Si-terminated CoSi2(111) with Ti(0001)", "note": "For S in place of Si, with one Si vacancy, at the interface: the host can rebuild around it into a structure that is 2.52 eV lower in r²SCAN, at the relaxations' settings. That was set aside, so its forms here are only metastable, and a route through rebuilt ones might have a lower top. For S in place of Si, with one Si vacancy, at the interface: in r²SCAN, the cell without the defect is magnetic, which may be an artefact. For S in place of Si, with one Si vacancy, at the interface: the final single point at its lowest form is magnetic, which lowers it by 0.21 eV in r²SCAN, and it wasn't relaxed in that state. For S in place of Si, with one Si vacancy, at the interface: the final single point at its highest point along [-101] is magnetic, which lowers it by 0.19 eV in r²SCAN, and it wasn't relaxed in that state.", "r²SCAN": 3.85, "PBEsol": 3.57, "RPBE": 3.4}, {"member": "coincidence interface of Si-terminated CoSi2(111) with bcc Ta(110)", "note": "For S in place of Si, with one Si vacancy, at the interface: the host can rebuild around it into a structure that is 0.42 eV lower in r²SCAN, at the relaxations' settings. That was set aside, so its forms here are only metastable, and a route through rebuilt ones might have a lower top.", "r²SCAN": 2.56, "PBEsol": 2.45, "RPBE": 2.3}, {"member": "coincidence interface of Si-terminated CoSi2(111) with two sheets of graphene", "r²SCAN+rVV10": 1.49, "rev-vdW-DF2": 1.38, "RPBE+D4": 1.46}, {"member": "coincidence interface of Si-terminated CoSi2(111) with β-Si3N4(0001)", "note": "This cell is only 7.5 Å wide, so its energies depend on the coverage. ", "r²SCAN": 2.17, "PBEsol": 1.98, "RPBE": 1.72}], "agreement": {"margin": 0.05, "all methods": {"on_each_member's_sign": {"agree": 9, "disagree": 0}, "on_each_pair's_order": {"agree": 25, "disagree": 1, "too_close_to_tell": 2}}, "PBEsol against r²SCAN": {"on_each_member's_sign": {"agree": 8, "disagree": 0}, "on_each_pair's_order": {"agree": 25, "disagree": 0, "too_close_to_tell": 3}, "mean_difference": -0.171, "mean_absolute_difference_as_percent_of_the_mean_size": 6.1, "mean_absolute_difference_in_changes_between_members_as_percent_of_their_mean_size": 13.2}, "RPBE against r²SCAN": {"on_each_member's_sign": {"agree": 8, "disagree": 0}, "on_each_pair's_order": {"agree": 25, "disagree": 1, "too_close_to_tell": 2}, "mean_difference": -0.429, "mean_absolute_difference_as_percent_of_the_mean_size": 15.3, "mean_absolute_difference_in_changes_between_members_as_percent_of_their_mean_size": 20.9}}}, {"quantity": "segregation energy of the lowest state, in eV (negative where it's bound)", "methods_and_checks": [{"for": ["coincidence interface of Si-terminated CoSi2(111) with N-terminated WC-type TaN(0001)", "coincidence interface of Si-terminated CoSi2(111) with N-terminated wurtzite AlN(000-1)", "coincidence interface of Si-terminated CoSi2(111) with Ru(0001)", "coincidence interface of Si-terminated CoSi2(111) with Si-terminated 3C-SiC(111)", "coincidence interface of Si-terminated CoSi2(111) with Ta-terminated WC-type TaN(0001)", "coincidence interface of Si-terminated CoSi2(111) with Ti(0001)", "coincidence interface of Si-terminated CoSi2(111) with bcc Ta(110)", "coincidence interface of Si-terminated CoSi2(111) with β-Si3N4(0001)"], "about": "r²SCAN forms and saddles in the DFT code, from a learned potential's search, with the other methods as single points on those structures, scaled to their own lattices. They're at 0 K, with one defect in a small periodic cell. Each migration barrier counts from the lowest state in its own cell, so an interface that binds the mover can have a higher one than the crystal and still carry more. A migration barrier leaves out the cost of forming the defect. Antisites weren't sought beside a guest, while one of the host's own defects stands for any small group that was found with that atom less or more. Guests weren't tried inside the liner or cap. This sort missed its lab check, of activation energies along wires' interfaces. Differences between liners or caps were off by 0.39 eV, or 128% of their measured size. Real liners and caps are often amorphous, and ours are crystals. "}, {"for": ["coincidence interface of Si-terminated CoSi2(111) with two sheets of graphene"], "about": "r²SCAN+rVV10 forms and saddles in the DFT code, from a learned potential's search, with the other methods as single points on those structures, scaled to their own lattices. They're at 0 K, with one defect in a small periodic cell. Each migration barrier counts from the lowest state in its own cell, so an interface that binds the mover can have a higher one than the crystal and still carry more. A migration barrier leaves out the cost of forming the defect. Antisites weren't sought beside a guest, while one of the host's own defects stands for any small group that was found with that atom less or more. Guests weren't tried inside the liner or cap. This sort missed its lab check, of activation energies along wires' interfaces. Differences between liners or caps were off by 0.39 eV, or 128% of their measured size. Real liners and caps are often amorphous, and ours are crystals. "}], "members": [{"member": "coincidence interface of Si-terminated CoSi2(111) with N-terminated WC-type TaN(0001)", "note": "At the interface a lone Si vacancy's lowest form has antisites in r²SCAN. Those weren't sought systematically beside the guest, so the pair may be only metastable, and its values don't compare with that vacancy's.", "r²SCAN": -1.17, "PBEsol": -1.15, "RPBE": -0.99}, {"member": "coincidence interface of Si-terminated CoSi2(111) with N-terminated wurtzite AlN(000-1)", "note": "At the interface a lone Si vacancy's lowest route passes through antisites in r²SCAN. Those weren't sought systematically beside the guest, so the guest's barrier may be too high, and its values don't compare with that vacancy's.", "r²SCAN": -2.1, "PBEsol": -1.95, "RPBE": -1.84}, {"member": "coincidence interface of Si-terminated CoSi2(111) with Ru(0001)", "r²SCAN": -0.89, "PBEsol": -0.92, "RPBE": -0.75}, {"member": "coincidence interface of Si-terminated CoSi2(111) with Si-terminated 3C-SiC(111)", "r²SCAN": -1.64, "PBEsol": -1.62, "RPBE": -1.5}, {"member": "coincidence interface of Si-terminated CoSi2(111) with Ta-terminated WC-type TaN(0001)", "r²SCAN": -1.89, "PBEsol": -1.93, "RPBE": -1.58}, {"member": "coincidence interface of Si-terminated CoSi2(111) with Ti(0001)", "note": "For S in place of Si, with one Si vacancy, at the interface: the host can rebuild around it into a structure that is 2.52 eV lower in r²SCAN, at the relaxations' settings. That was set aside, so its forms here are only metastable, and a route through rebuilt ones might have a lower top. For S in place of Si, with one Si vacancy, at the interface: in r²SCAN, the cell without the defect is magnetic, which may be an artefact. For S in place of Si, with one Si vacancy, at the interface: the final single point at its lowest form is magnetic, which lowers it by 0.21 eV in r²SCAN, and it wasn't relaxed in that state. For S in place of Si, with one Si vacancy, at the interface: the final single point at its highest point along [-101] is magnetic, which lowers it by 0.19 eV in r²SCAN, and it wasn't relaxed in that state.", "r²SCAN": -2.07, "PBEsol": -1.89, "RPBE": -1.8}, {"member": "coincidence interface of Si-terminated CoSi2(111) with bcc Ta(110)", "note": "For S in place of Si, with one Si vacancy, at the interface: the host can rebuild around it into a structure that is 0.42 eV lower in r²SCAN, at the relaxations' settings. That was set aside, so its forms here are only metastable, and a route through rebuilt ones might have a lower top.", "r²SCAN": -1.64, "PBEsol": -1.74, "RPBE": -1.46}, {"member": "coincidence interface of Si-terminated CoSi2(111) with two sheets of graphene", "r²SCAN+rVV10": -2.19, "rev-vdW-DF2": -1.9, "RPBE+D4": -2.48}, {"member": "coincidence interface of Si-terminated CoSi2(111) with β-Si3N4(0001)", "note": "This cell is only 7.5 Å wide, so its energies depend on the coverage. ", "r²SCAN": -0.64, "PBEsol": -0.65, "RPBE": -0.53}], "agreement": {"margin": 0.05, "all methods": {"on_each_member's_sign": {"agree": 9, "disagree": 0}, "on_each_pair's_order": {"agree": 24, "disagree": 0, "too_close_to_tell": 4}}, "PBEsol against r²SCAN": {"on_each_member's_sign": {"agree": 8, "disagree": 0}, "on_each_pair's_order": {"agree": 24, "disagree": 0, "too_close_to_tell": 4}, "mean_difference": 0.0237, "mean_absolute_difference_as_percent_of_the_mean_size": 4.6, "mean_absolute_difference_in_changes_between_members_as_percent_of_their_mean_size": 16.9}, "RPBE against r²SCAN": {"on_each_member's_sign": {"agree": 8, "disagree": 0}, "on_each_pair's_order": {"agree": 26, "disagree": 0, "too_close_to_tell": 2}, "mean_difference": 0.199, "mean_absolute_difference_as_percent_of_the_mean_size": 13.2, "mean_absolute_difference_in_changes_between_members_as_percent_of_their_mean_size": 13.2}}}, {"quantity": "migration barrier in the easiest direction less the perfect crystal's, in eV", "methods_and_checks": [{"for": ["coincidence interface of Si-terminated CoSi2(111) with N-terminated WC-type TaN(0001)", "coincidence interface of Si-terminated CoSi2(111) with N-terminated wurtzite AlN(000-1)", "coincidence interface of Si-terminated CoSi2(111) with Ru(0001)", "coincidence interface of Si-terminated CoSi2(111) with Si-terminated 3C-SiC(111)", "coincidence interface of Si-terminated CoSi2(111) with Ta-terminated WC-type TaN(0001)", "coincidence interface of Si-terminated CoSi2(111) with Ti(0001)", "coincidence interface of Si-terminated CoSi2(111) with bcc Ta(110)", "coincidence interface of Si-terminated CoSi2(111) with β-Si3N4(0001)"], "about": "r²SCAN forms and saddles in the DFT code, from a learned potential's search, with the other methods as single points on those structures, scaled to their own lattices. They're at 0 K, with one defect in a small periodic cell. Each migration barrier counts from the lowest state in its own cell, so an interface that binds the mover can have a higher one than the crystal and still carry more. A migration barrier leaves out the cost of forming the defect. Antisites weren't sought beside a guest, while one of the host's own defects stands for any small group that was found with that atom less or more. Guests weren't tried inside the liner or cap. This sort missed its lab check, of activation energies along wires' interfaces. Differences between liners or caps were off by 0.39 eV, or 128% of their measured size. Real liners and caps are often amorphous, and ours are crystals. "}, {"for": ["coincidence interface of Si-terminated CoSi2(111) with two sheets of graphene"], "about": "r²SCAN+rVV10 forms and saddles in the DFT code, from a learned potential's search, with the other methods as single points on those structures, scaled to their own lattices. They're at 0 K, with one defect in a small periodic cell. Each migration barrier counts from the lowest state in its own cell, so an interface that binds the mover can have a higher one than the crystal and still carry more. A migration barrier leaves out the cost of forming the defect. Antisites weren't sought beside a guest, while one of the host's own defects stands for any small group that was found with that atom less or more. Guests weren't tried inside the liner or cap. This sort missed its lab check, of activation energies along wires' interfaces. Differences between liners or caps were off by 0.39 eV, or 128% of their measured size. Real liners and caps are often amorphous, and ours are crystals. "}], "members": [{"member": "coincidence interface of Si-terminated CoSi2(111) with N-terminated WC-type TaN(0001)", "note": "At the interface a lone Si vacancy's lowest form has antisites in r²SCAN. Those weren't sought systematically beside the guest, so the pair may be only metastable, and its values don't compare with that vacancy's.", "r²SCAN": 0.55, "PBEsol": 0.61, "RPBE": 0.54}, {"member": "coincidence interface of Si-terminated CoSi2(111) with N-terminated wurtzite AlN(000-1)", "note": "At the interface a lone Si vacancy's lowest route passes through antisites in r²SCAN. Those weren't sought systematically beside the guest, so the guest's barrier may be too high, and its values don't compare with that vacancy's.", "r²SCAN": 0.99, "PBEsol": 1.06, "RPBE": 0.86}, {"member": "coincidence interface of Si-terminated CoSi2(111) with Ru(0001)", "r²SCAN": 0.14, "PBEsol": 0.18, "RPBE": 0.06}, {"member": "coincidence interface of Si-terminated CoSi2(111) with Si-terminated 3C-SiC(111)", "r²SCAN": 0.62, "PBEsol": 0.78, "RPBE": 0.64}, {"member": "coincidence interface of Si-terminated CoSi2(111) with Ta-terminated WC-type TaN(0001)", "r²SCAN": 1.11, "PBEsol": 1.08, "RPBE": 0.8}, {"member": "coincidence interface of Si-terminated CoSi2(111) with Ti(0001)", "note": "For S in place of Si, with one Si vacancy, at the interface: the host can rebuild around it into a structure that is 2.52 eV lower in r²SCAN, at the relaxations' settings. That was set aside, so its forms here are only metastable, and a route through rebuilt ones might have a lower top. For S in place of Si, with one Si vacancy, at the interface: in r²SCAN, the cell without the defect is magnetic, which may be an artefact. For S in place of Si, with one Si vacancy, at the interface: the final single point at its lowest form is magnetic, which lowers it by 0.21 eV in r²SCAN, and it wasn't relaxed in that state. For S in place of Si, with one Si vacancy, at the interface: the final single point at its highest point along [-101] is magnetic, which lowers it by 0.19 eV in r²SCAN, and it wasn't relaxed in that state.", "r²SCAN": 1.77, "PBEsol": 1.71, "RPBE": 1.67}, {"member": "coincidence interface of Si-terminated CoSi2(111) with bcc Ta(110)", "note": "For S in place of Si, with one Si vacancy, at the interface: the host can rebuild around it into a structure that is 0.42 eV lower in r²SCAN, at the relaxations' settings. That was set aside, so its forms here are only metastable, and a route through rebuilt ones might have a lower top.", "r²SCAN": 0.48, "PBEsol": 0.59, "RPBE": 0.57}, {"member": "coincidence interface of Si-terminated CoSi2(111) with two sheets of graphene", "r²SCAN+rVV10": -0.61, "rev-vdW-DF2": -0.33, "RPBE+D4": -0.5}, {"member": "coincidence interface of Si-terminated CoSi2(111) with β-Si3N4(0001)", "note": "This cell is only 7.5 Å wide, so its energies depend on the coverage. ", "r²SCAN": 0.08, "PBEsol": 0.12, "RPBE": -0.01}], "agreement": {"margin": 0.05, "all methods": {"on_each_member's_sign": {"agree": 8, "disagree": 0, "too_close_to_tell": 1}, "on_each_pair's_order": {"agree": 26, "disagree": 1, "too_close_to_tell": 1}}, "PBEsol against r²SCAN": {"on_each_member's_sign": {"agree": 8, "disagree": 0}, "on_each_pair's_order": {"agree": 26, "disagree": 0, "too_close_to_tell": 2}, "mean_difference": 0.0487, "mean_absolute_difference_as_percent_of_the_mean_size": 9.9, "mean_absolute_difference_in_changes_between_members_as_percent_of_their_mean_size": 12.9}, "RPBE against r²SCAN": {"on_each_member's_sign": {"agree": 7, "disagree": 0, "too_close_to_tell": 1}, "on_each_pair's_order": {"agree": 26, "disagree": 1, "too_close_to_tell": 1}, "mean_difference": -0.0763, "mean_absolute_difference_as_percent_of_the_mean_size": 14.5, "mean_absolute_difference_in_changes_between_members_as_percent_of_their_mean_size": 21.0}}}, {"quantity": "activation energy of that mover's dilute flux in the easiest direction less the perfect crystal's, in eV (with the segregation energy counted)"}]}